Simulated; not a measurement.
{"material": "F-43m GaP(110) on F-43m GaSb(110)", "family": "junctions of semiconductors and insulators", "design": {"substrate": "GaSb", "film": "GaP", "fit": 1}, "method": "One abrupt interface between two stoichiometric slabs in vacuum, at 0 K, with the film strained to the substrate. Indices are on the axes of each space group's standard setting. Each crystal was relaxed beforehand in r²SCAN+rVV10 in VASP. The learned potential PET-MAD ranked its faces and endings, and with D3 chose the arrangement, and but for magnetic metals and some other magnets set the film's thinning and inner displacements and each slab's far face, which DFT holds as they are. r²SCAN+rVV10 in our DFT code (PAW, 480 eV, dipole correction) relaxed up to 6 Å on each side of the interface, and the same atoms of each slab alone, for up to three pairs of endings. The values are those of the pair with the highest work of separation less the cost of its two cuts, which is the potential's less what the bare slabs gain in DFT. Band edges are those of the unstrained bulk crystals in HSE06, plus any spin–orbit shift from r²SCAN in VASP, lined up by the atoms' potentials in each slab's middle, and followed to the interface along any field there.", "check_against_measurements": {"summary": "The valence offsets were compared with published measurements on 103 pairs, whatever face was measured, and the conduction offsets on 40, many of them derived from measured gaps. They were 0.91 and 0.93 eV off (root mean square). Half of the valence offsets were within 0.38 eV, but 19 missed by over 1 eV, and the worst by 3.9 eV. Sorted afterwards, those with a face that is said to be made neutral by a partly filled plane, or with a warning of a field, did no better than predicting no change, and those with a gap of over 6 eV were about 1.2 eV off. The work and the dipole are unchecked. About a fifth of the library was added after this comparison: most of its magnets, ordered alloys and semimetals, every crystal of over 24 atoms, and those with Pr, Nd or a noble gas.", "properties": {"valence offset": {"bar": "missed, with a mean error in a change of 0.92 eV, against a bar of 0.35 and 1.76 for predicting no change", "least_change_taken_as_resolved": "0.95 eV"}, "conduction offset": {"bar": "missed, with a mean error in a change of 0.70 eV, against a bar of 0.35 and 1.42 for predicting no change", "least_change_taken_as_resolved": "0.95 eV"}}}, "known_limit": "Our DFT code often warns that a k-mesh, which is shifted off Γ, lacks the crystal's symmetry. For 107 bulk crystals with that warning, the HSE06 gaps were within 0.1 eV of VASP's. Its effect on the slabs is untested.", "warnings": ["Nothing tests how far the two crystals would react in time, or whether this interface could be grown. Other faces, endings or oxygen contents can give very different values."], "substrate": {"formula": "GaSb", "space_group": "F-43m", "lattice_lengths_A": [6.11, 6.11, 6.11], "face": "(110)", "cells_in_the_ending": 1, "outer_planes_before_relaxing": "GaSb, GaSb at 2.2 Å", "on_the_relaxed_bare_face": "each element's outermost atom lies at a depth of 0.0 Å for Sb and 0.8 Å for Ga", "hse06_gap_eV": 0.61, "r2scan_rvv10_gap_without_spin_orbit_coupling_eV": 0.49, "spin_orbit_coupling_included": true, "bare_ionisation_energy_eV": 4.57, "bare_electron_affinity_eV": 3.95}, "film": {"formula": "GaP", "space_group": "F-43m", "lattice_lengths_A": [5.434, 5.434, 5.434], "face": "(110)", "cells_in_the_ending": 1, "outer_planes_before_relaxing": "GaP, GaP at 1.9 Å", "on_the_relaxed_bare_face": "each element's outermost atom lies at a depth of 0.0 Å for P and 0.6 Å for Ga", "note": "The lattice lengths are the unstrained crystal's, and the bare levels the strained film's.", "hse06_gap_eV": 2.21, "r2scan_rvv10_gap_without_spin_orbit_coupling_eV": 1.79, "spin_orbit_coupling_included": true, "bare_ionisation_energy_eV": 5.67, "bare_electron_affinity_eV": 3.45}, "fit": "4 cells of GaP(110) on 3 of GaSb(110), with [1-10] along [1-1-2], in 79.2 Å² and 146 atoms; the film is strained by −2.6% and −2.6% in the plane and +1.7% along its normal", "values": {"valence_offset_eV": -0.69, "conduction_offset_eV": 0.91, "work_of_separation_J_per_m2": 0.75, "shortest_distance_across_A": 2.39, "interface_dipole_eV": 0.4, "alignment": "straddling (type I), with the lower conduction edge in GaSb and the higher valence edge in GaSb"}, "standard_errors": {}, "definitions": {"valence_offset_eV": "The film's valence edge less the substrate's.", "conduction_offset_eV": "The film's conduction edge less the substrate's.", "work_of_separation_J_per_m2": "The energy to part the interface into two relaxed slabs, with the film still strained.", "shortest_distance_across_A": "The shortest distance between an atom of the substrate and one of the film.", "interface_dipole_eV": "How far joining raises the film's levels against the substrate's, from where a common vacuum level puts them."}, "search": ["the learned potential PET-MAD, with D3's dispersion, relaxed 32 placings, and has a work of separation of 0.72 J/m² for this one", "GaSb ends, before relaxing and in one cell of its face, in GaSb, GaSb at 2.2 Å", "GaP ends, before relaxing and in one cell of its face, in GaP, GaP at 1.9 Å"], "other_endings": [], "bonding": "shortest distance across 2.39 Å (Ga–Ga, the film's atom first); contacts within 1.17 times their covalent radii and 0.7 Å of both atoms' shortest: Ga–Ga 2.5 per nm² at 2.39–2.50 Å, P–Ga 2.5 per nm² at 2.40–2.46 Å, P–Sb 2.5 per nm² at 2.52–2.61 Å, Ga–Sb 2.5 per nm² at 2.61–2.81 Å", "structure": {"cell_A": [[4.32, 6.11, 0.0], [-8.64, 6.11, 0.0], [0.0, 0.0, 56.0]], "symbols": "Ga Sb Ga Sb Ga Sb Ga Sb Ga Sb Ga Sb Ga Sb Ga Sb Ga Sb Ga Sb Ga Sb Ga Sb Ga Sb Ga Sb Ga Sb Ga Sb Ga Sb Ga Sb Ga Sb Ga Sb Ga Sb Ga Sb Ga Sb Ga Sb Ga Sb Ga Sb Ga Sb Ga Sb Ga Sb Ga Sb Ga Sb Ga Sb Ga Sb Ga P Ga P Ga P Ga P Ga P Ga P Ga P Ga P Ga P Ga P Ga P Ga P Ga P Ga P Ga P Ga P Ga P Ga P Ga P Ga P Ga P Ga P Ga P Ga P Ga P Ga P Ga P Ga P Ga P Ga P Ga P Ga P Ga P Ga P Ga P Ga P Ga P Ga P Ga P Ga P", "substrate_atoms": 66, "positions_from_the_learned_potential_A": [[-0.01, 6.57, 7.88], [-2.17, 7.85, 7.1], [-2.16, 9.14, 9.44], [-4.32, 4.57, 9.57], [-4.32, 6.12, 11.71], [-2.16, 7.66, 11.67], [-2.16, 9.16, 13.85], [-4.32, 10.69, 13.85], [-4.32, 6.11, 16.01], [-2.16, 7.64, 16.01], [-2.16, 9.16, 18.18], [-4.32, 10.69, 18.18], [-4.32, 6.11, 20.34], [-2.16, 7.64, 20.34], [-2.16, 9.16, 22.5], [-4.32, 10.69, 22.5], [-4.29, 6.1, 24.72], [-2.17, 7.7, 24.74], [-2.11, 9.22, 26.97], [-4.36, 10.6, 26.77], [-4.36, 5.47, 29.56], [-2.26, 7.76, 29.25], [-4.33, 6.57, 7.88], [-6.49, 7.85, 7.1], [-6.48, 9.14, 9.44], [-4.32, 10.68, 9.57], [0.0, 0.01, 11.71], [-6.48, 7.66, 11.67], [-6.48, 9.16, 13.85], [0.0, 4.58, 13.85], [0.0, 0.0, 16.01], [-6.48, 7.64, 16.01], [2.16, 3.05, 18.18], [0.0, 4.58, 18.18], [0.0, 0.0, 20.34], [-6.48, 7.64, 20.34], [-6.48, 9.16, 22.5], [0.0, 4.58, 22.5], [-4.31, 12.19, 24.65], [-6.48, 7.6, 24.64], [2.06, 3.11, 26.72], [-0.08, 4.59, 26.63], [-4.37, 12.13, 28.87], [-6.47, 7.42, 28.59], [-0.01, 0.46, 7.88], [-2.17, 1.74, 7.1], [-2.16, 3.03, 9.44], [0.0, 4.57, 9.57], [0.0, 6.12, 11.71], [-2.16, 1.55, 11.67], [-2.16, 3.05, 13.85], [-4.32, 4.58, 13.85], [0.0, 6.11, 16.01], [2.16, 7.64, 16.01], [-2.16, 3.05, 18.18], [-4.32, 4.58, 18.18], [0.0, 6.11, 20.34], [2.16, 7.64, 20.34], [-2.16, 3.05, 22.5], [-4.32, 4.58, 22.5], [-0.04, 6.18, 24.56], [2.16, 7.6, 24.6], [-2.19, 3.04, 26.7], [-4.26, 4.61, 26.99], [0.14, 5.91, 28.82], [2.19, 7.55, 28.75], [-1.53, 8.87, 48.27], [-3.55, 8.01, 48.9], [-4.45, 8.65, 46.79], [-0.16, 7.91, 46.68], [-1.23, 8.66, 44.73], [-3.42, 7.92, 44.78], [-4.46, 8.65, 42.81], [-0.16, 7.9, 42.81], [-1.22, 8.65, 40.86], [-3.4, 7.9, 40.86], [-4.46, 8.65, 38.9], [-0.16, 7.9, 38.9], [-1.22, 8.65, 36.95], [-3.4, 7.9, 36.95], [-4.53, 8.66, 35.04], [-0.1, 7.88, 35.04], [-1.3, 8.67, 33.24], [-3.43, 7.88, 33.17], [-4.17, 8.71, 31.11], [-0.51, 7.88, 31.22], [2.79, 5.82, 48.27], [0.77, 4.95, 48.9], [-0.13, 5.59, 46.79], [-4.49, 10.96, 46.68], [3.09, 5.6, 44.73], [0.9, 4.86, 44.78], [-0.14, 5.59, 42.81], [-4.48, 10.96, 42.81], [3.1, 5.59, 40.86], [0.92, 4.85, 40.86], [-0.14, 5.59, 38.9], [-4.48, 10.96, 38.9], [3.1, 5.59, 36.95], [0.92, 4.85, 36.95], [-0.06, 5.57, 34.98], [-4.54, 10.97, 34.96], [3.19, 5.59, 32.89], [0.95, 4.87, 32.96], [-0.34, 5.53, 31.13], [-4.16, 11.04, 30.97], [-3.69, 5.82, 48.27], [-5.71, 4.95, 48.9], [-6.61, 5.59, 46.79], [-2.32, 4.85, 46.68], [-3.39, 5.6, 44.73], [-5.58, 4.86, 44.78], [-6.62, 5.59, 42.81], [-2.32, 4.85, 42.81], [-3.38, 5.59, 40.86], [-5.56, 4.85, 40.86], [-6.62, 5.59, 38.9], [-2.32, 4.85, 38.9], [-3.38, 5.59, 36.95], [-5.56, 4.85, 36.95], [-6.68, 5.64, 35.07], [-2.24, 4.82, 35.04], [-3.35, 5.55, 33.16], [-5.52, 4.84, 33.27], [-6.25, 5.6, 31.24], [-2.55, 4.81, 31.12], [0.63, 2.76, 48.27], [-1.39, 1.9, 48.9], [-2.29, 2.54, 46.79], [-6.65, 7.91, 46.68], [0.93, 2.55, 44.73], [-1.26, 1.81, 44.78], [-2.3, 2.54, 42.81], [-6.64, 7.9, 42.81], [0.94, 2.54, 40.86], [-1.24, 1.79, 40.86], [-2.3, 2.54, 38.9], [-6.64, 7.9, 38.9], [0.94, 2.54, 36.95], [-1.24, 1.79, 36.95], [-2.24, 2.51, 34.97], [-6.73, 7.94, 34.95], [0.91, 2.57, 32.91], [-1.29, 1.79, 32.91], [-2.59, 2.52, 31.06], [-6.38, 7.95, 31.07]], "relaxed_positions_A": [[-0.01, 6.57, 7.88], [-2.17, 7.85, 7.1], [-2.16, 9.14, 9.44], [-4.32, 4.57, 9.57], [-4.32, 6.12, 11.71], [-2.16, 7.66, 11.67], [-2.16, 9.16, 13.85], [-4.32, 10.69, 13.85], [-4.32, 6.11, 16.01], [-2.16, 7.64, 16.01], [-2.16, 9.16, 18.18], [-4.32, 10.69, 18.18], [-4.32, 6.11, 20.34], [-2.16, 7.64, 20.34], [-2.16, 9.16, 22.5], [-4.32, 10.69, 22.5], [-4.29, 6.11, 24.72], [-2.16, 7.71, 24.73], [-2.1, 9.21, 26.98], [-4.35, 10.58, 26.73], [-4.45, 5.26, 29.59], [-2.23, 7.75, 29.28], [-4.33, 6.57, 7.88], [-6.49, 7.85, 7.1], [-6.48, 9.14, 9.44], [-4.32, 10.68, 9.57], [0.0, 0.01, 11.71], [-6.48, 7.66, 11.67], [-6.48, 9.16, 13.85], [0.0, 4.58, 13.85], [0.0, 0.0, 16.01], [-6.48, 7.64, 16.01], [2.16, 3.05, 18.18], [0.0, 4.58, 18.18], [0.0, 0.0, 20.34], [-6.48, 7.64, 20.34], [-6.48, 9.16, 22.5], [0.0, 4.58, 22.5], [-4.31, 12.19, 24.65], [-6.48, 7.6, 24.63], [2.05, 3.1, 26.71], [-0.06, 4.6, 26.6], [-4.37, 12.11, 28.84], [-6.45, 7.41, 28.59], [-0.01, 0.46, 7.88], [-2.17, 1.74, 7.1], [-2.16, 3.03, 9.44], [0.0, 4.57, 9.57], [0.0, 6.12, 11.71], [-2.16, 1.55, 11.67], [-2.16, 3.05, 13.85], [-4.32, 4.58, 13.85], [0.0, 6.11, 16.01], [2.16, 7.64, 16.01], [-2.16, 3.05, 18.18], [-4.32, 4.58, 18.18], [0.0, 6.11, 20.34], [2.16, 7.64, 20.34], [-2.16, 3.05, 22.5], [-4.32, 4.58, 22.5], [-0.03, 6.2, 24.55], [2.18, 7.61, 24.59], [-2.17, 3.05, 26.68], [-4.26, 4.61, 26.96], [0.22, 5.86, 28.83], [2.23, 7.58, 28.74], [-1.54, 8.88, 48.31], [-3.56, 8.01, 48.93], [-4.46, 8.65, 46.83], [-0.17, 7.91, 46.72], [-1.24, 8.66, 44.77], [-3.43, 7.92, 44.81], [-4.46, 8.65, 42.84], [-0.17, 7.91, 42.84], [-1.22, 8.65, 40.89], [-3.41, 7.91, 40.89], [-4.46, 8.65, 38.94], [-0.17, 7.91, 38.94], [-1.22, 8.65, 36.99], [-3.41, 7.91, 36.99], [-4.53, 8.67, 35.06], [-0.11, 7.87, 35.07], [-1.29, 8.66, 33.25], [-3.44, 7.9, 33.18], [-4.16, 8.69, 31.1], [-0.49, 7.93, 31.21], [2.78, 5.82, 48.31], [0.76, 4.96, 48.93], [-0.14, 5.6, 46.83], [-4.49, 10.97, 46.72], [3.08, 5.61, 44.77], [0.89, 4.87, 44.81], [-0.14, 5.6, 42.84], [-4.49, 10.96, 42.84], [3.1, 5.6, 40.89], [0.91, 4.85, 40.89], [-0.14, 5.6, 38.94], [-4.49, 10.96, 38.94], [3.1, 5.6, 36.99], [0.91, 4.85, 36.99], [-0.07, 5.57, 35.0], [-4.55, 10.99, 34.98], [3.17, 5.59, 32.91], [0.93, 4.87, 32.97], [-0.34, 5.57, 31.14], [-4.21, 11.02, 30.97], [-3.7, 5.82, 48.31], [-5.72, 4.96, 48.93], [-6.62, 5.6, 46.83], [-2.33, 4.86, 46.72], [-3.4, 5.61, 44.77], [-5.59, 4.87, 44.81], [-6.62, 5.6, 42.84], [-2.33, 4.85, 42.84], [-3.38, 5.6, 40.89], [-5.57, 4.85, 40.89], [-6.62, 5.6, 38.94], [-2.33, 4.85, 38.94], [-3.38, 5.6, 36.99], [-5.57, 4.85, 36.99], [-6.7, 5.64, 35.11], [-2.26, 4.83, 35.06], [-3.38, 5.57, 33.17], [-5.55, 4.84, 33.3], [-6.3, 5.56, 31.25], [-2.57, 4.84, 31.11], [0.62, 2.77, 48.31], [-1.4, 1.9, 48.93], [-2.3, 2.54, 46.83], [-6.65, 7.91, 46.72], [0.92, 2.55, 44.77], [-1.27, 1.81, 44.81], [-2.3, 2.54, 42.84], [-6.65, 7.91, 42.84], [0.94, 2.54, 40.89], [-1.25, 1.8, 40.89], [-2.3, 2.54, 38.94], [-6.65, 7.91, 38.94], [0.94, 2.54, 36.99], [-1.25, 1.8, 36.99], [-2.25, 2.52, 34.99], [-6.73, 7.95, 34.97], [0.92, 2.56, 32.92], [-1.29, 1.79, 32.94], [-2.56, 2.54, 31.08], [-6.37, 7.92, 31.07]], "largest_force_eV_per_A": 0.017}, "run_times": ["structure search with the learned potential PET-MAD and D3 (146 atoms): 264 s on 16 vCPUs (AMD EPYC).", "r²SCAN+rVV10 potentials and edges of a bulk crystal in our DFT code, 2 runs (2 atoms): 3 to 4 s each on 16 vCPUs (AMD EPYC).", "HSE06 band edges of a bulk crystal in our DFT code, 2 runs (2 atoms): 8 s each on 16 vCPUs (AMD EPYC, Intel Xeon).", "r²SCAN+rVV10 relaxation of a slab in our DFT code, 3 runs (66 to 146 atoms): 39 to 834 s each on 16 vCPUs (AMD EPYC, Intel Xeon).", "r²SCAN+rVV10 single point of a slab in our DFT code, 3 runs (66 to 146 atoms): 31 to 612 s each on 16 vCPUs (AMD EPYC, Intel Xeon)."]}